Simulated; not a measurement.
{"property": "local vibrational modes of a defect", "host": "bixbyite Sc₂O₃", "formula": "Sc2O3", "defect": "F on a site of O paired with N on a site of O", "symbol": "F_O–N_O", "charge": "0", "space_group_of_the_host": "Ia-3", "series": ["Local modes of N on a site of O paired with another defect, in bixbyite Sc₂O₃", "Local modes of F_O–N_O in bixbyite Sc₂O₃, by charge", "Local modes of F_O–N_O(0) across hosts"], "method": "Every value is calculated by DFT, and not measured, in the plane-wave PAW program VASP 6.6.1, and is in the meta-GGA r²SCAN unless it's under another method's name. The cell has 80 sites, on the lattice of r²SCAN in our DFT code, with one mean-value k-point, a cutoff of 500 eV and the PAW files F_GW_new, N_GW_new, O_GW_new and Sc_sv_GW. Each run began with a rough one in PBEsol. The form and spin that it starts from were the lowest at this charge in HSE06, in a search of many sites, shapes and spins in our DFT code, on an earlier build, in which this charge is stable for some Fermi levels. That leaves out states whose carrier spreads into the host's bands. Such a search misses a lower form in about 4% of cases. r²SCAN relaxed that start, and moved each light atom (N#2 and F#1) by ±0.02 Å along three axes. The other force constants began as the perfect supercell's in r²SCAN, with guessed springs for new bonds. Those that a local mode needs were then calculated, by further moves along it, until at least 95% of it lay along calculated moves. That analysis is by our own code. To compare methods, the screened hybrid HSE06 and the GGAs PBEsol and RPBE were each set to relax the defect in that cell, and to move it there along the highest of those modes, up to three (only the highest of a degenerate set), allowing for a small change in their shape. All keep that one lattice. Each method's own would change its values. There is no dispersion term, spin–orbit coupling, temperature or zero-point expansion of the lattice.", "lab_check": "For modes of heavier atoms, r²SCAN passed a check against 45 measured lines in semiconductors, with none in an oxide. It found no mode for one. Its harmonic values of the rest were 2.0% off on average and 9% at worst, and its changes between defects in one host were 8% off, with the right sign in 269 of the 270 that were over 3%. HSE06 was about 2% off, and PBEsol and RPBE 3 to 4% too low. Over both H and heavier atoms, 45 isotope shifts were 4.6% off. Most of the measured lines were read in abstracts, reviews and tables, and no mode in a gap of the host's bands was among them.", "known_error": "In 95 defects in oxides, nitrides and other crystals with wide gaps, a cell of about twice this size changed local modes by 0.5% on average and 2.6% at most, but for one that relaxed otherwise. A 2×2×2 k-mesh changed those of about 120 defects by 0.2% on average and 3% at most. Harder PAW files at 950 eV changed 115 defects' modes by 0.5% on average and 7% at most. Moving every atom changed three defects' by at most 0.2%. A mode near a band's edge can count as local in one cell and not in another, and one can be missed if it's weakly localised, above all in a gap, or if it lies mostly on a displaced neighbour. Under 1,000 cm⁻¹ HSE06's values, which come from its forces, are now and then rough. ", "definitions": "A local mode here lies outside the perfect crystal's phonon bands (over 1% above their top, or in a gap and 2.5% clear of them), and has at least 30% of its kinetic energy on the light atoms and their neighbours. The defect's other atoms may have modes of their own, which are given apart, and only where they were calculated and lie over 2% above the bands. The point group is that of the atoms within about 3 Å of the defect, to 0.05 Å. Modes that it makes degenerate are given as one, at their mean, since the cell's shape and its k-points can split them, and can lower the point group too. Wavenumbers are harmonic unless they're called anharmonic, and are for each element's commonest isotope. Whether a mode shows in infrared absorption or Raman scattering isn't calculated. A light atom's force constants and own wavenumbers are with every other atom held, along its three principal axes, and aren't lines of a spectrum. Its quartiles are those of the wavenumbers among which its kinetic energy along that axis is shared once all atoms move. Inside the host's bands these are rough, since they rest mostly on the perfect crystal's force constants, and are no sharp lines. A small v is a vacancy.", "structure_in_r²SCAN": {"shape": "One F lies on a 4-fold site of O, with 4 Sc at 2.15 to 2.33 Å and 4 O at 2.71 to 2.76 Å. One N lies on a 4-fold site of O, with 4 Sc at 2.03 to 2.09 Å. Those two atoms are 2.80 Å apart.", "point_group": "C1", "atoms_Å": {"F#1": "0.000 0.000 0.000", "N#2": "2.763 0.445 -0.107", "Sc#3": "1.378 1.446 -1.206", "Sc#4": "1.768 -0.700 1.316", "Sc#5": "4.069 1.397 1.222", "Sc#6": "4.072 -1.017 -0.834", "Sc#7": "-0.873 -1.104 -1.622", "Sc#8": "-0.843 1.504 1.352"}, "largest_force_left_eV/Å": 0.006}, "electrons_in_r²SCAN": {"net_spin_μB": 0, "least_gap_within_one_spin_at_the_k_point_eV": 3.91, "energies_of_other_net_spins_above_it_unrelaxed_eV": {"2 μB": 4.08}}, "top_of_the_host's_phonon_bands_in_r²SCAN": "703 cm⁻¹, from the force constants of a perfect cell of 160 sites. Those lack the long-range field of the longest longitudinal optical waves, which may lie higher, or in a gap. Without that field a gap among the optical bands can also close, and a mode in it then isn't listed.", "local_modes": [{"r²SCAN_wavenumber_cm⁻¹": 736, "degeneracy": 1, "lies": "5% above the host's phonon bands, but so near them that the longest longitudinal optical waves, which the cell lacks, may reach it", "motion": "It mainly stretches Sc#3–N#2.", "shares_of_its_kinetic_energy": {"N#2": 0.57, "Sc#3": 0.04}, "moves_for_a_longest_of_1": {"F#1": "-0.03 -0.03 0.03", "N#2": "0.70 -0.47 0.54", "Sc#3": "-0.12 0.05 -0.07", "Sc#6": "-0.04 0.03 -0.03"}, "changes_of_bonds_with_those_moves": {"N#2–Sc#3": 1.15, "N#2–Sc#4": -0.3, "N#2–Sc#6": -0.6, "N#2–Sc#5": -0.6}, "direction_of_N#2's_move": "9° from a ⟨111⟩ direction", "isotopes_in_r²SCAN": [{"change": "¹⁵N in place of ¹⁴N at N#2", "wavenumber_cm⁻¹": 723, "shift_cm⁻¹": -13.1}], "by_method_cm⁻¹": {"r²SCAN": 736, "HSE06": 741, "PBEsol": 710, "RPBE": 728}, "methods'_range_as_%_of_their_mean": 4.2}], "light_atoms_in_r²SCAN": [{"atom": "N#2", "neighbours_Å": {"Sc#3": 2.031, "Sc#4": 2.08, "Sc#6": 2.093, "Sc#5": 2.093}, "principal_axes": [{"axis": "-0.69 0.48 -0.54", "force_constant_eV/Å²": 21.9, "own_wavenumber_cm⁻¹": 652, "quartiles_cm⁻¹": [540, 740, 740]}, {"axis": "0.72 0.45 -0.53", "force_constant_eV/Å²": 14.1, "own_wavenumber_cm⁻¹": 524, "quartiles_cm⁻¹": [430, 510, 630]}, {"axis": "0.01 0.75 0.66", "force_constant_eV/Å²": 12.8, "own_wavenumber_cm⁻¹": 498, "quartiles_cm⁻¹": [420, 490, 590]}]}, {"atom": "F#1", "neighbours_Å": {"Sc#7": 2.147, "Sc#8": 2.191, "Sc#4": 2.313, "Sc#3": 2.333}, "principal_axes": [{"axis": "0.23 0.57 0.78", "force_constant_eV/Å²": 11.0, "own_wavenumber_cm⁻¹": 397, "quartiles_cm⁻¹": [350, 390, 430]}, {"axis": "0.85 0.27 -0.45", "force_constant_eV/Å²": 5.76, "own_wavenumber_cm⁻¹": 287, "quartiles_cm⁻¹": [250, 260, 280]}, {"axis": "-0.47 0.77 -0.42", "force_constant_eV/Å²": 4.02, "own_wavenumber_cm⁻¹": 240, "quartiles_cm⁻¹": [210, 220, 230]}]}], "bonds_by_method_Å": {"mean from N#2 to Sc#3, Sc#4, Sc#6 and Sc#5": {"r²SCAN": 2.074, "HSE06": 2.072, "PBEsol": 2.073, "RPBE": 2.072}, "mean from F#1 to Sc#7 and Sc#8": {"r²SCAN": 2.169, "HSE06": 2.172, "PBEsol": 2.176, "RPBE": 2.179}}, "host_crystal": {"primitive_cell_Å": ["4.9169 4.9169 4.9169", "4.9169 -4.9169 -4.9169", "-4.9169 4.9169 -4.9169"], "supercell_matrices": {"80 sites": [[1, 0, 1], [0, 1, 1], [-1, -1, 0]]}}, "run_times": ["r²SCAN relaxation, force constants and local modes, in VASP, in the small cell (80 atoms): 1,677 s on 16 vCPUs (Intel Xeon).", "HSE06 relaxation and displacements, in VASP, in the small cell (80 atoms): 2,645 s on 32 vCPUs (AMD EPYC).", "PBEsol relaxation and displacements, in VASP, in the small cell (80 atoms): 427 s on 16 vCPUs (AMD EPYC).", "RPBE relaxation and displacements, in VASP, in the small cell (80 atoms): 436 s on 16 vCPUs (AMD EPYC).", "r²SCAN single point at another spin, in VASP, in the small cell (80 atoms): 275 s on 16 vCPUs (AMD EPYC)."]}